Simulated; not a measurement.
{"formula": "YTiIr2", "space_group": "Fm-3m", "property": "magnetic ordering temperature, exchange couplings and magnons", "method": {"name": "r²SCAN linear response, with a classical Monte Carlo", "program": "The DFT code and UppASD 6.0.2"}, "notes": ["The spins are turned slightly, with all the electrons free to relax, and the energy is mapped on E = −Σ J e·e over pairs of unit vectors, so a positive J favours parallel spins.", "The Curie–Weiss temperature is much rougher than an ordering temperature, and can have the wrong sign where couplings compete.", "A coupling's neighbours are the number of such pairs that an atom of its first site has, on average.", "The values leave out spin–orbit coupling."], "caution": "Some of these results are doubtful; see the notes after them.", "structure": {"cell": {"a": 6.529}, "sites": [["Y", "4a", 0, 0, 0], ["Ti", "4b", 0.5, 0.5, 0.5], ["Ir", "8c", 0.25, 0.25, 0.25]], "relaxed_in": "r²SCAN", "starting_structure": "a guess, made by putting other elements into a known structure and scaling its cell"}, "values": {"curie_temperature_K": 145, "mean_field_temperature_K": 181, "curie_weiss_temperature_K": 181, "model_keeps_the_order": true, "magnon_bandwidth_meV": 414, "mean_spins_with_what_they_induce_μB": {"Ir": 0.34}, "chief_couplings": [{"pair": "Ir–Ir", "distance_Å": 3.26, "neighbours": 6, "J_meV": 6.06}, {"pair": "Ir–Ir", "distance_Å": 4.62, "neighbours": 12, "J_meV": -0.48}, {"pair": "Ir–Ir", "distance_Å": 5.65, "neighbours": 4, "J_meV": 0.65}, {"pair": "Ir–Ir", "distance_Å": 5.65, "neighbours": 4, "J_meV": 0.16}, {"pair": "Ir–Ir", "distance_Å": 6.53, "neighbours": 6, "J_meV": 3.53}, {"pair": "Ir–Ir", "distance_Å": 7.3, "neighbours": 24, "J_meV": -0.55}, {"pair": "Ir–Ir", "distance_Å": 9.79, "neighbours": 6, "J_meV": 1.45}, {"pair": "Ir–Ir", "distance_Å": 9.79, "neighbours": 24, "J_meV": 0.01}, {"pair": "Ir–Ir", "distance_Å": 19.59, "neighbours": 6, "J_meV": -0.52}, {"pair": "Ir–Ir", "distance_Å": 19.59, "neighbours": 24, "J_meV": 0.0}]}, "ground_state": {"method": "r²SCAN", "program": "dft", "energy_above_hull_meV_per_atom": 290, "magnetic_order": "ferromagnetic", "kind_of_order_is_decided_in_this_method": false}, "notes_on_the_results": {"notes": ["In this calculation it is a metal. The moment on Ti (0.11 μB) counts as induced, and not as a spin. Induced moments are by Hirshfeld's partitioning.", "All of one atom's couplings add up to: Ir +46.8 meV. The model fades them out between 12 and 24 Å, and each sum is of the faded ones, though the chief couplings are given whole.", "In the model this order is stable against every small turn, so no spiral, canting or other order lies lower. But the DFT code, with all the couplings that its k-mesh gives and none faded out, warned that the order is unstable. So it is doubtful that the order holds, though the model keeps it.", "Moments this small change their size as they turn, which the model leaves out, so the temperatures may be wrong by a factor of two or more. Couplings that oppose this order cancel 41% of those that favour it. The Monte Carlo's figure is sensitive to errors in that share.", "The magnons are from linear spin-wave theory without anisotropy, and the stiffness D of ħω = Dq² is 1000 meV Å². That is an exchange stiffness A of 4.0 pJ/m. But the long waves depend too much on distant couplings for that to be given as a value. The higher magnons would be broadened by the electrons' spin flips. The model holds these small moments at a fixed size, so its magnons may be far off.", "The response is on a k-mesh of 1,331 points, with a smearing of 0.1 eV.", "A metal's distant couplings converge slowly. In our test on 142 metals of up to 16 atoms, by the force theorem, a k-mesh 1.5 times as fine, with the couplings faded out by 36 Å, changed the mean-field temperature by a median 1%. It changed those stiffnesses and magnon speeds that we would give as values by a median 3%, and one in ten by over 14%, and it reversed the order's stability against small turns in 9 of the metals.", "The remaining notes are on the crystal's structure and ground state.", "The magnetic order is undecided, since the lowest states are too close to rank with confidence. DFT often gives a metal weak moments that the real one lacks, so this one's may not be real.", "The moments vanish in a run with spin–orbit coupling, so the magnetic order that is given may exist only without it."]}, "run_times": {"this_property": ["r²SCAN single point (4 atoms, 6×6×6 k-mesh, spin-polarised, light settings): 6 s on 4 vCPUs (AMD EPYC).", "r²SCAN single point with exchange couplings (4 atoms, 11×11×11 k-mesh, spin-polarised): 7.1 min on 4 vCPUs (Intel Xeon).", "UppASD, classical Heisenberg Monte Carlo temperature scan with the model's ground state and spin waves (2 spins and 1,742 couplings per cell, supercells of some thousands of spins): 4.7 min on 4 vCPUs (Intel Xeon).", "Together these used 48 vCPU-minutes."]}}